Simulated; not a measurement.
{"formula": "Cd2SbAt", "space_group": "I-42d", "property": "effective masses", "method": {"name": "r²SCAN+rVV10 without spin–orbit coupling or phonons, as the bare bands' conductivity masses, averaged over each edge's carriers at 300 K", "program": "The DFT code and BoltzTraP2 26.3.1"}, "notes": ["A carrier's mass is the harmonic mean over directions.", "The distance to the next band is the least at one k-point, among the states within 0.1 eV of the edge.", "Spin–orbit coupling on its heavy atoms can change the masses markedly.", "Coordinates of k are in the reciprocal axes of the conventional cell.", "The remaining notes are on the crystal's structure and ground state.", "Nearly all the compounds of At from which the hull is built are copies of like elements' compounds, so a missing competing phase is likelier than usual.", "Spin–orbit coupling, left out unless a result names it, is strong in At. In our r²SCAN tests it raised four astatides' formation energies by 0.2 eV per At atom, lowered KAtF₄'s by as much, and narrowed the astatides' gaps by up to 0.9 eV.", "The ground state's two gaps alone don't show whether spin–orbit coupling has inverted the bands.", "Without spin–orbit coupling, a narrow gap in r²SCAN+rVV10 of a compound of Sb, Te, Hg or Tl can be too wide as well as too narrow.", "With spin–orbit coupling a gap in r²SCAN+rVV10 is usually too narrow, unless the bands are inverted, so it needn't be nearer the real one than the gap without."], "caution": "Some of these results are doubtful; see the notes after them.", "structure": {"cell": {"a": 6.679, "c": 13.741}, "sites": [["Cd", "8d", 0.1956, 0.25, 0.125], ["Sb", "4a", 0, 0, 0], ["At", "4b", 0, 0, 0.5]], "relaxed_in": "r²SCAN+rVV10", "starting_structure": "a guess, made by putting other elements into another crystal's structure, with its cell estimated from like compounds, by learned potentials and a fit to DFT's volumes"}, "values": {"electron_mass_mₑ": 0.074, "electron_masses_by_direction_mₑ": {"in the ab plane": 0.071, "along c": 0.081}, "electron_density_of_states_mass_mₑ": 0.069, "effective_density_of_conduction_states_at_300_K_per_cm3": 4.5e+17, "conduction_bottom_at": "Γ", "distance_to_the_next_conduction_band_eV": 1.67, "hole_mass_mₑ": 0.62, "hole_masses_by_direction_mₑ": {"in the ab plane": 0.55, "along c": 0.86}, "hole_density_of_states_mass_mₑ": 2.7, "effective_density_of_valence_states_at_300_K_per_cm3": 1.1e+20, "valence_top_at": "near k = (0.19, 0.19, 0)", "distance_to_the_next_valence_band_eV": 0.0}, "ground_state": {"method": "r²SCAN+rVV10", "program": "dft", "energy_above_hull_meV_per_atom": 40, "magnetic_order": "none"}, "notes_on_the_results": {"notes": ["Spin–orbit coupling may invert these bands, which would make these masses false.", "With spin–orbit coupling the valence top is at Γ, so the holes' masses may differ from these."], "on_the_method": {"known_error": "Spin–orbit coupling takes much of this crystal's gap, so these masses can be far off, which our tests don't cover."}}, "run_times": {"this_property": ["r²SCAN+rVV10 single point with band energies, 2 runs (8 atoms, 75 k-points): 45 s (bands at 1 k-point) and 62 s (bands at 27 k-points) on 4 vCPUs (Intel Xeon).", "r²SCAN+rVV10 single point with band energies, 5 runs (8 atoms, 75 k-points): from 53 s (bands at 157 k-points) to 1.7 min (bands at 254 k-points) on 16 vCPUs (Intel Xeon), summing to 6.8 min.", "BoltzTraP2, band interpolation and Boltzmann transport (8 atoms, 4 bands, 660 irreducible k-points): 14 s on 4 vCPUs (Intel Xeon).", "Together these used 1.9 vCPU-hours."]}}